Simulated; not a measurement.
{"series": "Pairs of N on a site of C with a defect on a site of Si in 4H-SiC, at the charge +1", "what_changes": "the partner", "about": "These values are gathered from the members' own records, and the series may have further members that aren't given here. A pair of members is compared in the methods that have both. The methods disagree on it if two put it in opposite orders, each by more than any stated margin, and it's otherwise too close to tell if one is within that margin. Signs are counted likewise. A percentage is null where the mean size is within the margin. Agreement between methods doesn't show that they're right.", "quantities": [{"quantity": "the relaxation volume with the Fermi level tied to the conduction band's edge, in Å³", "methods_and_checks": ["Plane-wave PAW DFT, from supercells' stresses, with each method on its own lattice. Against measurements, and as a share of their mean size, HSE06 missed the volumes of 12 dopants in Si, Ge, GaAs and diamond by 20% on average, the pressure shifts of 16 levels in Si, Ge, GaAs and InP by 19%, and the traceless dipoles of 6 defects in Si and diamond by 26%, with every clear sign right. Most of those levels' shifts are largely the band's own. No other host was checked, and so no oxide or nitride."], "members": [{"member": "As on a site of Si", "HSE06": 3.3, "DD-r²SCAN": 3.5, "r²SCAN": 3.6}, {"member": "C on a site of Si", "HSE06": -8.3, "DD-r²SCAN": -8.2, "r²SCAN": -8.1}, {"member": "Mg on a site of Si", "HSE06": 4.7, "DD-r²SCAN": 4.7, "r²SCAN": 4.6}, {"member": "Ti on a site of Si", "HSE06": 2.5, "DD-r²SCAN": 2.7, "r²SCAN": 2.7}], "agreement": {"margin": 0.7, "all methods": {"on_each_member's_sign": {"agree": 4, "disagree": 0}, "on_each_pair's_order": {"agree": 6, "disagree": 0}}, "DD-r²SCAN against HSE06": {"on_each_member's_sign": {"agree": 4, "disagree": 0}, "on_each_pair's_order": {"agree": 6, "disagree": 0}, "mean_difference": 0.125, "mean_absolute_difference_as_percent_of_the_mean_size": 2.7, "mean_absolute_difference_in_changes_between_members_as_percent_of_their_mean_size": 1.8}, "r²SCAN against HSE06": {"on_each_member's_sign": {"agree": 4, "disagree": 0}, "on_each_pair's_order": {"agree": 6, "disagree": 0}, "mean_difference": 0.15, "mean_absolute_difference_as_percent_of_the_mean_size": 4.3, "mean_absolute_difference_in_changes_between_members_as_percent_of_their_mean_size": 3.0}}}]}